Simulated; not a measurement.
{"series": "On MgCl₂(10-14), one Mg atom takes one PEt₃ after another", "what_changes": "their number", "about": "These values are gathered from the members' own records, and the series may have further members that aren't given here. A pair of members is compared in the methods that have both. The methods disagree on it if two put it in opposite orders, each by more than any stated margin, and it's otherwise too close to tell if one is within that margin. Signs are counted likewise. A percentage is null where the mean size is within the margin. Agreement between methods doesn't show that they're right.", "quantities": [{"quantity": "the energy to take up the last ligand, in eV", "methods_and_checks": ["A model of a step in thermal atomic layer etching. Materials and reagents are varied systematically, so this pair needn't be a known or workable etch. Each value is the energy of its equation's right side less the left, so a large positive one is a very unfavourable step. What isn't in square brackets is a gas. Each gas is the one written molecule, though some would condense or form dimers, as those of Al and Ga do strongly. Plane-wave PAW DFT, with no zero-point terms. Learned potentials proposed the structures, r²SCAN+rVV10 converged them, and any other method is a single point on those. RPBE has no dispersion term, so can put a state that dispersion binds, as it does a large adsorbed molecule, far too high. This sort of step hasn't been checked against measurements on surfaces. With two or more ligands on the atom, one search alone can miss a far lower form. "], "members": [{"member": "1", "note": "[surface] + PEt₃ → [Mg with 1 PEt₃]. PEt₃ is triethylphosphine.", "r²SCAN+rVV10": -1.29, "HSE06-D3(BJ)": -1.42, "rev-vdW-DF2": -1.18, "RPBE": -0.33, "ωB97M-V": -1.34}, {"member": "2", "note": "[Mg with 1 PEt₃] + PEt₃ → [Mg with 2 PEt₃]. PEt₃ is triethylphosphine. By a learned potential, the surface with 2 PEt₃ on its Mg atom is metastable by about 1.0 eV.", "r²SCAN+rVV10": -0.21, "HSE06-D3(BJ)": -0.31, "rev-vdW-DF2": -0.18, "RPBE": 0.91, "ωB97M-V": -0.31}], "agreement": {"margin": 0.03, "all methods but RPBE": {"on_each_member's_sign": {"agree": 2, "disagree": 0}, "on_each_pair's_order": {"agree": 1, "disagree": 0}}, "all methods": {"on_each_member's_sign": {"agree": 1, "disagree": 1}, "on_each_pair's_order": {"agree": 1, "disagree": 0}}, "HSE06-D3(BJ) against r²SCAN+rVV10": {"on_each_member's_sign": {"agree": 2, "disagree": 0}, "on_each_pair's_order": {"agree": 1, "disagree": 0}, "mean_difference": -0.115, "mean_absolute_difference_as_percent_of_the_mean_size": 15.3, "mean_absolute_difference_in_changes_between_members_as_percent_of_their_mean_size": 2.8}, "rev-vdW-DF2 against r²SCAN+rVV10": {"on_each_member's_sign": {"agree": 2, "disagree": 0}, "on_each_pair's_order": {"agree": 1, "disagree": 0}, "mean_difference": 0.07, "mean_absolute_difference_as_percent_of_the_mean_size": 9.3, "mean_absolute_difference_in_changes_between_members_as_percent_of_their_mean_size": 7.4}, "ωB97M-V against r²SCAN+rVV10": {"on_each_member's_sign": {"agree": 2, "disagree": 0}, "on_each_pair's_order": {"agree": 1, "disagree": 0}, "mean_difference": -0.075, "mean_absolute_difference_as_percent_of_the_mean_size": 10.0, "mean_absolute_difference_in_changes_between_members_as_percent_of_their_mean_size": 4.6}, "RPBE against r²SCAN+rVV10": {"on_each_member's_sign": {"agree": 1, "disagree": 1}, "on_each_pair's_order": {"agree": 1, "disagree": 0}, "mean_difference": 1.04, "mean_absolute_difference_as_percent_of_the_mean_size": 138.7, "mean_absolute_difference_in_changes_between_members_as_percent_of_their_mean_size": 14.8}}}, {"quantity": "the energy for the atom to leave with its ligands, in eV", "methods_and_checks": ["A model of a step in thermal atomic layer etching. Materials and reagents are varied systematically, so this pair needn't be a known or workable etch. Each value is the energy of its equation's right side less the left, so a large positive one is a very unfavourable step. What isn't in square brackets is a gas. Each gas is the one written molecule, though some would condense or form dimers, as those of Al and Ga do strongly. Plane-wave PAW DFT, with no zero-point terms. Learned potentials proposed the structures, r²SCAN+rVV10 converged them, and any other method is a single point on those. RPBE has no dispersion term, so can put a state that dispersion binds, as it does a large adsorbed molecule, far too high. This sort of step hasn't been checked against measurements on surfaces. With two or more ligands on the atom, one search alone can miss a far lower form. "], "members": [{"member": "1", "note": "[Mg with 1 PEt₃] → [vacancy] + MgCl₂(PEt₃).", "r²SCAN+rVV10": 3.38, "HSE06-D3(BJ)": 3.55, "rev-vdW-DF2": 3.08, "RPBE": 1.37, "ωB97M-V": 3.52}, {"member": "2", "note": "[Mg with 2 PEt₃] → [vacancy] + MgCl₂(PEt₃)₂. By a learned potential, the surface with 2 PEt₃ on its Mg atom is metastable by about 1.0 eV.", "r²SCAN+rVV10": 2.5, "HSE06-D3(BJ)": 2.71, "rev-vdW-DF2": 2.29, "RPBE": -0.06, "ωB97M-V": 2.77}], "agreement": {"margin": 0.03, "all methods but RPBE": {"on_each_member's_sign": {"agree": 2, "disagree": 0}, "on_each_pair's_order": {"agree": 1, "disagree": 0}}, "all methods": {"on_each_member's_sign": {"agree": 1, "disagree": 1}, "on_each_pair's_order": {"agree": 1, "disagree": 0}}, "HSE06-D3(BJ) against r²SCAN+rVV10": {"on_each_member's_sign": {"agree": 2, "disagree": 0}, "on_each_pair's_order": {"agree": 1, "disagree": 0}, "mean_difference": 0.19, "mean_absolute_difference_as_percent_of_the_mean_size": 6.5, "mean_absolute_difference_in_changes_between_members_as_percent_of_their_mean_size": 4.5}, "rev-vdW-DF2 against r²SCAN+rVV10": {"on_each_member's_sign": {"agree": 2, "disagree": 0}, "on_each_pair's_order": {"agree": 1, "disagree": 0}, "mean_difference": -0.255, "mean_absolute_difference_as_percent_of_the_mean_size": 8.7, "mean_absolute_difference_in_changes_between_members_as_percent_of_their_mean_size": 10.2}, "ωB97M-V against r²SCAN+rVV10": {"on_each_member's_sign": {"agree": 2, "disagree": 0}, "on_each_pair's_order": {"agree": 1, "disagree": 0}, "mean_difference": 0.205, "mean_absolute_difference_as_percent_of_the_mean_size": 7.0, "mean_absolute_difference_in_changes_between_members_as_percent_of_their_mean_size": 14.8}, "RPBE against r²SCAN+rVV10": {"on_each_member's_sign": {"agree": 1, "disagree": 1}, "on_each_pair's_order": {"agree": 1, "disagree": 0}, "mean_difference": -2.29, "mean_absolute_difference_as_percent_of_the_mean_size": 77.7, "mean_absolute_difference_in_changes_between_members_as_percent_of_their_mean_size": 62.5}}}, {"quantity": "the energy of the whole removal from this site, in eV", "methods_and_checks": ["A model of a step in thermal atomic layer etching. Materials and reagents are varied systematically, so this pair needn't be a known or workable etch. Each value is the energy of its equation's right side less the left, so a large positive one is a very unfavourable step. What isn't in square brackets is a gas. Each gas is the one written molecule, though some would condense or form dimers, as those of Al and Ga do strongly. Plane-wave PAW DFT, with no zero-point terms. Learned potentials proposed the structures, r²SCAN+rVV10 converged them, and any other method is a single point on those. RPBE has no dispersion term, so can put a state that dispersion binds, as it does a large adsorbed molecule, far too high. This sort of step hasn't been checked against measurements on surfaces. With two or more ligands on the atom, one search alone can miss a far lower form. "], "members": [{"member": "1", "note": "[surface] + PEt₃ → [vacancy] + MgCl₂(PEt₃).", "r²SCAN+rVV10": 2.09, "HSE06-D3(BJ)": 2.13, "rev-vdW-DF2": 1.9, "RPBE": 1.04, "ωB97M-V": 2.18}, {"member": "2", "note": "[surface] + 2 PEt₃ → [vacancy] + MgCl₂(PEt₃)₂.", "r²SCAN+rVV10": 1.0, "HSE06-D3(BJ)": 0.98, "rev-vdW-DF2": 0.93, "RPBE": 0.52, "ωB97M-V": 1.12}], "agreement": {"margin": 0.03, "all methods but RPBE": {"on_each_member's_sign": {"agree": 2, "disagree": 0}, "on_each_pair's_order": {"agree": 1, "disagree": 0}}, "all methods": {"on_each_member's_sign": {"agree": 2, "disagree": 0}, "on_each_pair's_order": {"agree": 1, "disagree": 0}}, "HSE06-D3(BJ) against r²SCAN+rVV10": {"on_each_member's_sign": {"agree": 2, "disagree": 0}, "on_each_pair's_order": {"agree": 1, "disagree": 0}, "mean_difference": 0.01, "mean_absolute_difference_as_percent_of_the_mean_size": 1.9, "mean_absolute_difference_in_changes_between_members_as_percent_of_their_mean_size": 5.5}, "rev-vdW-DF2 against r²SCAN+rVV10": {"on_each_member's_sign": {"agree": 2, "disagree": 0}, "on_each_pair's_order": {"agree": 1, "disagree": 0}, "mean_difference": -0.13, "mean_absolute_difference_as_percent_of_the_mean_size": 8.4, "mean_absolute_difference_in_changes_between_members_as_percent_of_their_mean_size": 11.0}, "ωB97M-V against r²SCAN+rVV10": {"on_each_member's_sign": {"agree": 2, "disagree": 0}, "on_each_pair's_order": {"agree": 1, "disagree": 0}, "mean_difference": 0.105, "mean_absolute_difference_as_percent_of_the_mean_size": 6.8, "mean_absolute_difference_in_changes_between_members_as_percent_of_their_mean_size": 2.8}, "RPBE against r²SCAN+rVV10": {"on_each_member's_sign": {"agree": 2, "disagree": 0}, "on_each_pair's_order": {"agree": 1, "disagree": 0}, "mean_difference": -0.765, "mean_absolute_difference_as_percent_of_the_mean_size": 49.5, "mean_absolute_difference_in_changes_between_members_as_percent_of_their_mean_size": 52.3}}}, {"quantity": "the energy of the whole removal from the bulk crystal, in eV", "methods_and_checks": ["A model of a step in thermal atomic layer etching. Materials and reagents are varied systematically, so this pair needn't be a known or workable etch. Each value is the energy of its equation's right side less the left, so a large positive one is a very unfavourable step. What isn't in square brackets is a gas. Each gas is the one written molecule, though some would condense or form dimers, as those of Al and Ga do strongly. Plane-wave PAW DFT, with no zero-point terms. Learned potentials proposed the structures, r²SCAN+rVV10 converged them, and any other method is a single point on those. RPBE has no dispersion term, so can put a state that dispersion binds, as it does a large adsorbed molecule, far too high. This sort of step hasn't been checked against measurements on surfaces. With two or more ligands on the atom, one search alone can miss a far lower form. "], "members": [{"member": "1", "note": "[Mg's share of the crystal] + PEt₃ → MgCl₂(PEt₃).", "r²SCAN+rVV10": 1.41, "HSE06-D3(BJ)": 1.43, "rev-vdW-DF2": 1.25, "RPBE": 0.58, "ωB97M-V": 1.49}, {"member": "2", "note": "[Mg's share of the crystal] + 2 PEt₃ → MgCl₂(PEt₃)₂.", "r²SCAN+rVV10": 0.32, "HSE06-D3(BJ)": 0.28, "rev-vdW-DF2": 0.28, "RPBE": 0.07, "ωB97M-V": 0.43}], "agreement": {"margin": 0.03, "all methods but RPBE": {"on_each_member's_sign": {"agree": 2, "disagree": 0}, "on_each_pair's_order": {"agree": 1, "disagree": 0}}, "all methods": {"on_each_member's_sign": {"agree": 2, "disagree": 0}, "on_each_pair's_order": {"agree": 1, "disagree": 0}}, "HSE06-D3(BJ) against r²SCAN+rVV10": {"on_each_member's_sign": {"agree": 2, "disagree": 0}, "on_each_pair's_order": {"agree": 1, "disagree": 0}, "mean_difference": -0.01, "mean_absolute_difference_as_percent_of_the_mean_size": 3.5, "mean_absolute_difference_in_changes_between_members_as_percent_of_their_mean_size": 5.5}, "rev-vdW-DF2 against r²SCAN+rVV10": {"on_each_member's_sign": {"agree": 2, "disagree": 0}, "on_each_pair's_order": {"agree": 1, "disagree": 0}, "mean_difference": -0.1, "mean_absolute_difference_as_percent_of_the_mean_size": 11.6, "mean_absolute_difference_in_changes_between_members_as_percent_of_their_mean_size": 11.0}, "ωB97M-V against r²SCAN+rVV10": {"on_each_member's_sign": {"agree": 2, "disagree": 0}, "on_each_pair's_order": {"agree": 1, "disagree": 0}, "mean_difference": 0.095, "mean_absolute_difference_as_percent_of_the_mean_size": 11.0, "mean_absolute_difference_in_changes_between_members_as_percent_of_their_mean_size": 2.8}, "RPBE against r²SCAN+rVV10": {"on_each_member's_sign": {"agree": 2, "disagree": 0}, "on_each_pair's_order": {"agree": 1, "disagree": 0}, "mean_difference": -0.54, "mean_absolute_difference_as_percent_of_the_mean_size": 62.4, "mean_absolute_difference_in_changes_between_members_as_percent_of_their_mean_size": 53.2}}}]}